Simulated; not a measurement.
{"formula": "La12Ir6Sn", "space_group": "Im-3", "property": "orbital make-up of the electronic states", "method": {"name": "r²SCAN, with Löwdin's projections of the states", "program": "our DFT code", "known_error": "In our tests on 61 crystals, our DFT code and VASP agreed within 0.05 eV on a centre and 1 point on a share nine times in ten, but another choice of orbitals often changes a share by 10 to 60% of itself, and typically moves a centre by 0.1 eV, or by 0.3 for an early metal's d and 0.7 for a metal's p."}, "notes": ["Our DFT code projects the states on free atoms' orbitals, made orthogonal by Löwdin's method, and our own script averages over energy, so counts and shares are approximate.", "A shell's centre is the mean energy of the middle 80% of its filled states, over all its element's atoms, and its marks are the means around their 10% and 90% points. Its count includes its share of the bonds, so a formally empty shell has one too.", "Energies are from the Fermi level, and states are counted down to −12 eV, or −17 for La 5d, Sn 5s and Sn 5p. A shell may have gaps between its marks, so its centre is a mean and needn't be a level. Weight in a distant band can pull a mark far out, and the centre too.", "Densities of states are of both spins, and are converged to about 5%, except beside narrow peaks and in dips. Those at the Fermi level are averaged over about 0.1 eV, so beside a steep edge they take in its tail.", "The rest of the states lies in shells that aren't named, such as most elements' outer s, or in no orbital, as between the atoms. Most metals' empty p shells aren't projected on, so their neighbours' counts and shares take in part of that weight.", "The d shell of La is wide enough to take in part of the neighbours' states, so its weight in the filled states and at the Fermi level can be too high.", "The f shell of La is empty in the free atom, so its count is mixed in from other states, and its weight in the filled states and at the Fermi level depends much on the projection.", "These states are calculated without spin–orbit coupling, which would split Ir 5d and Sn 5p."], "structure": {"cell": {"a": 10.441}, "sites": [["La", "24g", 0, 0.1851, 0.3119], ["Ir", "12e", 0.1331, 0, 0.5], ["Sn", "2a", 0, 0, 0]], "relaxed_in": "r²SCAN", "starting_structure": "a guess, made by putting other elements into a known structure and scaling its cell"}, "values": {"filled_shells": {"La 5d": {"electrons_per_atom": 2.1, "centre_eV": -1.96, "lower_mark_eV": -3.8, "upper_mark_eV": -0.3}, "La 4f": {"electrons_per_atom": 0.2, "centre_eV": -1.81, "lower_mark_eV": -3.4, "upper_mark_eV": -0.3}, "Ir 5d": {"electrons_per_atom": 8.0, "centre_eV": -2.62, "lower_mark_eV": -3.6, "upper_mark_eV": -1.3}, "Sn 5s": {"electrons_per_atom": 1.5, "centre_eV": -6.88, "lower_mark_eV": -6.9, "upper_mark_eV": -5.2}, "Sn 5p": {"electrons_per_atom": 3.1, "centre_eV": -1.43, "lower_mark_eV": -2.5, "upper_mark_eV": -0.4}}, "states_at_the_fermi_level_per_eV_per_atom": 0.49, "mean_states_per_eV_per_atom_in_ranges_from_the_fermi_level": {"−1.5 to 0 eV": 0.77, "−0.3 to 0 eV": 0.72, "0 to 0.3 eV": 0.69, "0 to 1.5 eV": 1.1}, "shares_at_the_fermi_level_percent": {"La 5d": 67, "Ir 5d": 13, "La 4f": 5, "Sn 5p": 1, "the rest": 15}, "states_at_the_fermi_level_per_eV_per_atom_of_its_element": {"La 5d": 0.51, "La 4f": 0.036, "Ir 5d": 0.2, "Sn 5s": 0.002, "Sn 5p": 0.051}}, "ground_state": {"method": "r²SCAN", "program": "our DFT code", "energy_above_hull_meV_per_atom": 65, "magnetic_order": "none"}, "notes_on_the_results": {"notes": ["Within 1.5 eV of the Fermi level the density of states, per eV and atom and averaged over about 0.1 eV, is highest (1.67) at +1.25 eV. Within 1.5 eV of the Fermi level it is lowest (0.44) at −0.05 eV."]}, "run_times": {"this_property": ["Our DFT code, r²SCAN single point with density of states (19 atoms, 5×5×5 k-mesh, 9×9×9 k-mesh for the density of states): 84 s on 16 vCPUs (Intel Xeon)."]}}